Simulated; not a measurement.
{"reaction": "Ru(C2H5)Cp(CO)2 + BH3 → RuHCp(CO)2 + BH2CH2CH3", "what": "Exchange of ligands in the gas: C2H5 on Ru changes places with H on the B of BH3.", "abbreviations": {"Cp": "cyclopentadienyl, C5H5"}, "about": "One reaction of two uncharged molecules in the gas. The first is a precursor for atomic layer or chemical vapour deposition, a fragment of one or the product of its earlier exchanges, and the other a co-reactant, etchant, by-product or radical that it may meet. Such reactions run where doses overlap, and are only analogues of those on a surface. The reaction was listed by rule, so the same pair may react faster in another way, and its molecules may never have been made. Each is taken as a monomer, though some, such as BH3 and many of Al's, dimerise. Formulas show which atoms are joined, and no multiple bonds.", "method": {"program": "PySCF 2.15.1, in Gaussian basis sets with density fitting. Elements beyond Kr have scalar-relativistic core potentials, and lighter ones no relativity.", "search": "The learned potential OrbMol-v2 searched each molecule's shapes, conformers and spins. It sought the path from random guesses with the bonds half made, and by drawing the free molecules together, and followed each saddle down on both sides. Isomers of one complex are taken to interconvert freely.", "structures": "The lowest few forms of each molecule and the lowest path's saddles were relaxed in ωB97X-D3(BJ), in def2-TZVP with def2-SVP on C and H. So were that path's intermediates, and the reactants' complex and the deepest one where the potential binds them by over 34 kJ/mol, in one whole spin. That functional also gave the harmonic vibrations (by finite differences), the dipoles, the Mayer bond orders and the Hirshfeld charges, whose free atoms are spherical, spin-restricted Hartree–Fock ones.", "energies": "Single points on those structures in def2-TZVPD, with no counterpoise correction. ωB97M-V is the main method, and each molecule has the spin that is lowest in it. Open shells are unrestricted, and so is a singlet saddle, pair's complex or molecule with a partly filled d shell, where ωB97X-D3(BJ) finds that lower. Those states were tested for stability only in that functional, from which the others start. The d⁰ molecules of Cr, Ru and Os were tested too, unless a doubt says otherwise, but are taken as open shells only where all four functionals prefer that by 8 kJ/mol or more, since exact exchange favours it. Other singlet molecules are restricted and untested. r²SCAN has no exact exchange, and usually puts barriers too low. Spin–orbit coupling is left out, but for the levels of free O, OH and halogen atoms, which are from separate first-order PBE0 runs in our DFT code.", "thermal_terms": "Ideal gases at 1 bar, of rigid rotors with unscaled harmonic vibrations, each in one conformer. The entropy of modes under about 100 cm⁻¹ is damped by Grimme's formula. All the methods share these terms.", "rates": "Transition-state theory from the free reactants over each saddle, with Eckart's tunnelling. That is in series with their meeting, as hard spheres 5 Å across, and with the products' parting, by detailed balance with such a meeting (or for a single product, with its falling apart at kT/h). They're forward rates, in the limit of high pressure, with any complex in a steady state. An error of 10 kJ/mol changes one eightfold at 300 °C. The shared entropies' error can be tenfold too, and isn't in the spread."}, "known_errors": ["Against measurements on small molecules, ωB97M-V missed three of our five marks. Its reaction enthalpies are off by 7 kJ/mol on average (8%) in 27 cases with no transition metal, which passed, and by 20 (24%) in 14 with one, which missed. Its 16 rates of abstraction are off threefold on average, which passed. Its 12 other rates are off twentyfold, and their changes between like cases by 106%, which missed. The worst are its only two of transition metals: Ti(NMe2)4 with NH3 is ten million times too slow, for no known reason, and Fe(CO)4 with H2, which changes spin, 20,000 times too fast. Its 20 activation energies are off by 7 kJ/mol (42%), which missed. In that order CCSD(T), which lacks that Ti case, is off by 6%, 16%, elevenfold, eightfold and 21%. Four more cases have no calculated rate. Nearly all the rates are of silanes and germanes, and none is of Mo, W, Ru, Rh or Ir, nor of an exchange between centres, a silylation, an addition to an oxo or a transfer of O.", "In 47 random cases with a rate, most of them small, a separate search from other random starts gave one over ten times higher in 1 (2%), by 300,000 times, and over ten times lower in 2.", "DFT refines only the potential's lowest saddle for a stage, unless that fails. "], "molecules": {"Ru(C2H5)Cp(CO)2": {"spin": "singlet", "reacting_bonds": ["Ru–C 2.13 Å, order 0.91"], "charges_e": ["Ru +0.33"], "dipole_D": 2.94, "symmetry_number": 1}, "BH3": {"spin": "singlet", "reacting_bonds": ["B–H 1.20 Å, order 0.98"], "charges_e": ["B +0.18"], "dipole_D": 0.0, "symmetry_number": 6}, "RuHCp(CO)2": {"spin": "singlet", "reacting_bonds": ["Ru–H 1.58 Å, order 0.82"], "charges_e": ["Ru +0.26"], "dipole_D": 3.16, "symmetry_number": 1}, "BH2CH2CH3": {"spin": "singlet", "reacting_bonds": ["B–C 1.56 Å, order 1.10"], "charges_e": ["B +0.17"], "dipole_D": 0.69, "symmetry_number": 1}}, "reaction_enthalpy_at_298_K_kJ_mol": {"ωB97M-V": -81.9, "PW6B95-D3(BJ)": -79.6, "PBE0-D3(BJ)": -84.3, "r²SCAN-D4": -80.8, "range": "4.7 kJ/mol, 6% of their mean size", "signs": "agree"}, "of_which_zero_point_kJ_mol": 1.6, "reaction_entropy_at_298_K_J_mol_K": 37.8, "ωB97M-V_reaction_free_energy_at_1_bar_kJ_mol": {"100 °C": -96.2, "200 °C": -100.1, "300 °C": -104.1, "400 °C": -108.1}, "paths": [{"whole_spin": "singlet", "tries": 248, "path": "The lowest found. A lower one may exist.", "stages": [{"saddle_between": "the reactants' complex and the products' complex, by descents on the potential, whose saddle is like this one", "imaginary_mode_cm-1": "204i", "enthalpy_over_the_free_reactants_at_298_K_kJ_mol": {"ωB97M-V": 71.0, "PW6B95-D3(BJ)": 65.4, "PBE0-D3(BJ)": 66.0, "r²SCAN-D4": 73.2, "range": "7.8 kJ/mol, 11% of their mean size", "signs": "agree"}, "of_which_zero_point_kJ_mol": 7.6, "entropy_at_298_K_J_mol_K": -150.7, "parting": ["Ru–C 2.70 Å, order 0.21", "B–H 1.24 Å, order 0.92"], "forming": ["Ru–H 2.64 Å, order 0.05", "B–C 1.68 Å, order 0.84"], "charge_on_the_first_reactants_atoms_e": 0.49, "structure_Å": "Ru 0.00 0.00 0.00; C 2.69 0.22 -0.04; H 3.21 1.19 0.01; H 1.99 0.32 0.82; C 3.64 -0.91 0.36; H 3.16 -1.90 0.26; H 4.50 -0.93 -0.33; H 4.03 -0.83 1.39; C 0.22 -2.22 0.25; H 1.11 -2.74 -0.10; C 0.07 -1.60 1.54; H 0.78 -1.65 2.36; C -1.20 -0.96 1.55; H -1.63 -0.40 2.38; C -1.81 -1.13 0.26; H -2.80 -0.78 -0.03; C -0.93 -1.97 -0.52; H -1.09 -2.29 -1.55; C -0.47 0.82 -1.68; O -0.92 1.22 -2.64; C -0.10 1.67 0.87; O -0.24 2.64 1.46; B 2.23 0.08 -1.65; H 1.72 1.10 -2.09; H 3.29 -0.06 -2.25; H 1.56 -0.92 -1.92"}], "lowest_complexes_found": [{"what": "the products' complex", "enthalpy_over_the_free_reactants_at_298_K_kJ_mol": {"ωB97M-V": -112.1, "PW6B95-D3(BJ)": -112.5, "PBE0-D3(BJ)": -121.8, "r²SCAN-D4": -114.5, "range": "9.7 kJ/mol, 8% of their mean size", "signs": "agree"}, "entropy_at_298_K_J_mol_K": -143.3, "parting": ["Ru–C 3.71 Å, order 0.00", "B–H 1.51 Å, order 0.27"], "forming": ["Ru–H 1.63 Å, order 0.59", "B–C 1.60 Å, order 1.06"], "other_bonds_between_the_two": ["Ru–B 2.78 Å, order 0.18"], "charge_on_the_first_reactants_atoms_e": 0.26}]}], "rates": {"°C": [100, 200, 300, 400], "log10_rate_constant_cm3_per_molecule_and_s": {"ωB97M-V": [-24.2, -22.0, -20.5, -19.4], "PW6B95-D3(BJ)": [-23.5, -21.4, -20.0, -19.0], "PBE0-D3(BJ)": [-23.5, -21.4, -20.0, -19.0], "r²SCAN-D4": [-24.5, -22.2, -20.7, -19.6], "range": [1.0, 0.8, 0.7, 0.6]}, "ωB97M-V_log10_chance_per_collision": [-15.0, -12.8, -11.4, -10.3], "ωB97M-V_limited_at_300_°C_by": "a saddle", "ωB97M-V_tunnelling_factor_at_the_highest_saddle": [1.0, 1.0, 1.0, 1.0]}, "doubts": ["Some of these results are doubtful; see the notes after them."], "notes_on_the_results": {"doubts": ["On the potential the singlet saddle's descent towards the reactants stops in a strained form, about 40 kJ/mol over them. The way between the two wasn't sought, so the barrier may be higher."]}, "run_times": ["search over shapes, conformers and spins, with the learned potential OrbMol-v2, 4 runs (4 to 22 atoms): 12 to 219 s each on 4 vCPUs (AMD EPYC).", "ωB97X-D3(BJ) relaxations and vibrations, and single points in four functionals, in PySCF, 2 runs (16 to 22 atoms): 1,424 to 4,046 s each on 8 vCPUs (AMD EPYC).", "ωB97X-D3(BJ) relaxations and vibrations, and single points in four functionals, in PySCF, 2 runs (4 to 10 atoms): 14 to 86 s each on 4 vCPUs (AMD EPYC).", "search for a reaction's path, with the learned potential OrbMol-v2, 2 runs (26 atoms): 1,518 to 2,337 s each on 16 vCPUs (AMD EPYC, Intel Xeon).", "ωB97X-D3(BJ) saddle search and vibrations, and single points in four functionals, in PySCF (26 atoms): 2,537 s on 16 vCPUs (AMD EPYC).", "ωB97X-D3(BJ) relaxation of a complex, its vibrations, and single points in four functionals, in PySCF (26 atoms): 3,674 s on 16 vCPUs (AMD EPYC)."]}